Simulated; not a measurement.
{"formula": "Ba2TiSe2S2", "space_group": "I4/mmm", "property": "Bader charges", "method": {"name": "r²SCAN+rVV10, with Bader's analysis of the density", "program": "our DFT code", "known_error": "In our tests on over 100 crystals, our DFT code's and VASP's mean charges of an element differed by 0.01 e in the median, and by about 0.3 e at most, in perchlorates, where our DFT code's match a calculation with all the electrons."}, "notes": ["A Bader charge is not an oxidation state: in a salt it's usually smaller, and in an alloy it also counts how the atoms share the space.", "Our own script averages the atoms' charges, and gives any maximum of the density on a bond between two like atoms of a non-metal or metalloid to those atoms."], "caution": "The crystal's structure or ground state is in some doubt; see the notes after the results.", "structure": {"cell": {"a": 4.782, "c": 16.252}, "sites": [["Ba", "4e", 0, 0, 0.3616], ["Ti", "2a", 0, 0, 0], ["Se", "4e", 0, 0, 0.1615], ["S", "4c", 0, 0.5, 0]], "relaxed_in": "r²SCAN+rVV10", "starting_structure": "a guess, made by putting other elements into another crystal's structure, and relaxing or resizing it with learned potentials"}, "values": {"mean_charges_e": {"Ba": 1.48, "Ti": 1.84, "Se": -1.23, "S": -1.17}, "mean_basin_volumes_Å3": {"Ba": 26.3, "Ti": 9.1, "Se": 37.5, "S": 24.6}}, "ground_state": {"method": "r²SCAN+rVV10", "program": "our DFT code", "energy_above_hull_meV_per_atom": 0, "magnetic_order": "none"}, "notes_on_the_results": {"notes": ["The remaining notes are on the crystal's structure and ground state.", "In r²SCAN+rVV10, a gap as narrow as this crystal's is often half the real one, or less."]}, "run_times": {"this_property": ["Our DFT code, r²SCAN+rVV10 single point with Bader charges (7 atoms, 512 k-points): 21 s on 4 vCPUs (AMD EPYC)."]}}